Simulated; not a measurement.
{"series": "Adsorption of ZrCl4 on H-ended Si, beyond DFT", "what_changes": "the face", "about": "These values are gathered from the members' own records, and the series may have further members that aren't given here. A pair of members is compared in the methods that have both. The methods disagree on it if two put it in opposite orders, each by more than any stated margin, and it's otherwise too close to tell if one is within that margin. Signs are counted likewise. A percentage is null where the mean size is within the margin. Agreement between methods doesn't show that they're right.", "quantities": [{"quantity": "adsorption energy, in eV", "methods_and_checks": ["Plane-wave PAW DFT, with one adsorbate in a periodic slab's cell. A learned potential proposed the poses, r²SCAN+rVV10 relaxed the best, and the other functionals took its lowest structure, which they relaxed again on metals and left as it was elsewhere, so another form may be lower in them. Each value is for the lowest structure found in which the adsorbate stays whole, counted from the clean slab and the free adsorbate, and is negative for binding. A member that reacted in every start, or in effect in its lowest structure, is missing. Reactions weren't searched for and no barrier was calculated, so a member with no remark on a lower product may be only metastable too. Members can also differ in their cell, as each one's coverage shows, and unlike surfaces in their slab's thickness and in how fully they're ended. The methods beyond DFT are single points on r²SCAN+rVV10's structures. The RPA takes the whole slab and PBEsol's orbitals, and rSE adds renormalised single excitations. A CCSD(T)-corrected value is RPA+rSE's on the slab, or failing that r²SCAN+rVV10's, plus CCSD(T)'s difference from it on a capped cluster."], "members": [{"member": "Si(100)-(2×1), with one H on each dimer atom", "note": "0.8 per nm²; Zr bonded to the surface's H at 2.34 Å; in r²SCAN+rVV10 its class is unchecked against measurements; in CCSD(T) its class is unchecked against measurements", "CCSD(T)-corrected": -0.53, "RPA+rSE": -0.56, "RPA": -0.41, "r²SCAN+rVV10": -0.47, "rev-vdW-DF2": -0.44, "RPBE-D3": -0.44, "HSE06-D3": -0.71, "ωB97M-V": -0.59}, {"member": "Si(111), with one H on each top Si atom", "note": "0.9 per nm²; Zr partly bonded to the surface's H at 2.59 Å; in r²SCAN+rVV10 its class is unchecked against measurements; in CCSD(T) its class is unchecked against measurements", "CCSD(T)-corrected": -0.4, "RPA+rSE": -0.42, "RPA": -0.31, "r²SCAN+rVV10": -0.36, "rev-vdW-DF2": -0.36, "RPBE-D3": -0.39, "HSE06-D3": -0.59, "ωB97M-V": -0.45}], "agreement": {"margin": 0.05, "all methods": {"on_each_member's_sign": {"agree": 2, "disagree": 0}, "on_each_pair's_order": {"agree": 0, "disagree": 0, "too_close_to_tell": 1}}, "RPA+rSE against CCSD(T)-corrected": {"on_each_member's_sign": {"agree": 2, "disagree": 0}, "on_each_pair's_order": {"agree": 1, "disagree": 0}, "mean_difference": -0.025, "mean_absolute_difference_as_percent_of_the_mean_size": 5.4, "mean_absolute_difference_in_changes_between_members_as_percent_of_their_mean_size": 7.7}, "RPA against CCSD(T)-corrected": {"on_each_member's_sign": {"agree": 2, "disagree": 0}, "on_each_pair's_order": {"agree": 1, "disagree": 0}, "mean_difference": 0.105, "mean_absolute_difference_as_percent_of_the_mean_size": 22.6, "mean_absolute_difference_in_changes_between_members_as_percent_of_their_mean_size": 23.1}, "r²SCAN+rVV10 against CCSD(T)-corrected": {"on_each_member's_sign": {"agree": 2, "disagree": 0}, "on_each_pair's_order": {"agree": 1, "disagree": 0}, "mean_difference": 0.05, "mean_absolute_difference_as_percent_of_the_mean_size": 10.8, "mean_absolute_difference_in_changes_between_members_as_percent_of_their_mean_size": 15.4}, "rev-vdW-DF2 against CCSD(T)-corrected": {"on_each_member's_sign": {"agree": 2, "disagree": 0}, "on_each_pair's_order": {"agree": 1, "disagree": 0}, "mean_difference": 0.065, "mean_absolute_difference_as_percent_of_the_mean_size": 14.0, "mean_absolute_difference_in_changes_between_members_as_percent_of_their_mean_size": 38.5}, "RPBE-D3 against CCSD(T)-corrected": {"on_each_member's_sign": {"agree": 2, "disagree": 0}, "on_each_pair's_order": {"agree": 0, "disagree": 0, "too_close_to_tell": 1}, "mean_difference": 0.05, "mean_absolute_difference_as_percent_of_the_mean_size": 10.8, "mean_absolute_difference_in_changes_between_members_as_percent_of_their_mean_size": 61.5}, "HSE06-D3 against CCSD(T)-corrected": {"on_each_member's_sign": {"agree": 2, "disagree": 0}, "on_each_pair's_order": {"agree": 1, "disagree": 0}, "mean_difference": -0.185, "mean_absolute_difference_as_percent_of_the_mean_size": 39.8, "mean_absolute_difference_in_changes_between_members_as_percent_of_their_mean_size": 7.7}, "ωB97M-V against CCSD(T)-corrected": {"on_each_member's_sign": {"agree": 2, "disagree": 0}, "on_each_pair's_order": {"agree": 1, "disagree": 0}, "mean_difference": -0.055, "mean_absolute_difference_as_percent_of_the_mean_size": 11.8, "mean_absolute_difference_in_changes_between_members_as_percent_of_their_mean_size": 7.7}}}]}